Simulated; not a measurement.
{"material": "amorphous Si₄₃Al₃₀Y₂₇ oxynitride with 15% N", "family": "silicate, aluminate and oxynitride glasses", "design": {"Al": 30, "Mg": 0, "Sr": 0, "La": 0, "Y": 27, "Sc": 0, "Ta": 0, "Ti": 0, "nitrogen": 15}, "nominal_atomic_percent": {"Si": 16.57, "Al": 11.56, "Y": 10.4, "O": 52.25, "N": 9.22}, "method": "One small cell of this glass, which a learned potential quenched from the melt. r²SCAN in the DFT code relaxed the atoms without spin, in a cell whose volume the potential had set, and HSE06 was run on the result. A gap lies between a cell's highest filled and lowest empty levels at Γ, so tail and defect states count. The formation energy is from the elements' crystals and O₂ and N₂ molecules, with no correction. The quench is many orders of magnitude faster than any real melt's, and the glass has no hydrogen or pores, so a deposited film may be denser or lighter. This composition may crystallise, unmix or lose nitrogen when it is really melted.", "check_against_measurements": "None of these values has been checked against measurements.", "atoms_in_the_cell": {"Al": 9, "N": 7, "O": 41, "Si": 13, "Y": 8}, "shows_crystalline_order": false, "formation_energy_ev_per_atom": -2.929, "r2scan_gap_ev": 3.889, "hse06_gap_ev": 4.819, "relaxation": {"converged": true, "steps": 9, "energy_change_ev": -0.084, "largest_force_left_ev_per_angstrom": 0.02}, "structure_from_the_learned_potential": {"cubic_cell_side_angstrom": 10.018, "positions_angstrom": {"Al": [[5.69, 2.77, 9.288], [8.934, 6.219, 6.431], [2.57, 1.689, 7.19], [3.467, 1.872, 2.898], [9.811, 7.059, 9.181], [0.991, 1.043, 4.721], [8.426, 9.326, 2.236], [9.264, 6.599, 3.125], [4.931, 9.516, 6.905]], "N": [[6.215, 8.926, 8.26], [5.032, 7.761, 6.26], [5.678, 3.644, 5.556], [1.266, 7.002, 0.327], [8.895, 7.123, 4.814], [8.04, 9.78, 3.998], [7.278, 2.411, 3.251]], "O": [[9.569, 2.918, 9.604], [5.508, 7.285, 1.218], [4.308, 7.312, 3.585], [2.439, 0.72, 3.777], [1.194, 9.247, 9.042], [0.119, 9.718, 1.926], [3.3, 5.813, 1.721], [3.462, 3.258, 3.954], [2.106, 1.837, 8.893], [1.07, 4.464, 1.172], [5.004, 1.204, 2.256], [2.664, 2.082, 1.336], [8.318, 7.602, 1.992], [8.866, 4.494, 6.118], [5.52, 0.935, 6.17], [1.028, 6.562, 2.899], [8.599, 9.111, 6.665], [3.004, 7.573, 8.411], [6.684, 2.731, 7.883], [8.583, 0.727, 8.571], [4.639, 1.289, 9.52], [5.8, 5.255, 2.726], [9.755, 1.963, 4.046], [8.554, 8.261, 9.317], [6.538, 2.954, 0.755], [2.528, 7.83, 5.155], [3.666, 5.47, 5.592], [3.263, 0.084, 7.059], [3.262, 3.222, 6.665], [7.226, 0.359, 1.338], [7.84, 1.932, 5.775], [7.437, 6.599, 7.222], [0.213, 6.919, 7.458], [1.002, 1.506, 6.426], [8.551, 5.115, 2.592], [5.33, 6.088, 8.566], [3.135, 8.914, 0.898], [9.093, 5.482, 9.676], [4.089, 3.628, 9.451], [1.294, 4.508, 8.525], [0.454, 9.342, 4.899]], "Si": [[8.865, 8.783, 5.081], [4.044, 3.83, 5.329], [8.222, 1.447, 4.196], [7.952, 9.29, 8.19], [6.008, 7.205, 7.589], [4.718, 6.37, 2.315], [3.301, 2.23, 9.903], [6.519, 1.806, 1.941], [3.949, 7.072, 5.185], [0.284, 4.336, 9.762], [1.685, 5.91, 1.539], [6.296, 2.313, 6.33], [2.268, 8.199, 9.721]], "Y": [[3.301, 5.307, 8.09], [7.268, 5.804, 0.992], [1.931, 8.697, 3.029], [5.314, 9.353, 0.486], [0.228, 0.874, 0.09], [7.372, 4.413, 4.264], [9.226, 2.727, 7.365], [1.506, 8.668, 6.874]]}}, "structure_relaxed_by_dft": {"cubic_cell_side_angstrom": 10.018, "positions_angstrom": {"Al": [[5.679, 2.745, 9.283], [8.969, 6.23, 6.432], [2.586, 1.688, 7.192], [3.458, 1.915, 2.893], [9.804, 7.031, 9.176], [0.983, 1.08, 4.724], [8.405, 9.309, 2.25], [9.305, 6.583, 3.145], [4.938, 9.512, 6.885]], "N": [[6.226, 8.909, 8.243], [5.046, 7.758, 6.237], [5.678, 3.664, 5.543], [1.255, 6.983, 0.306], [8.937, 7.129, 4.822], [8.024, 9.772, 4.012], [7.267, 2.383, 3.24]], "O": [[9.555, 2.912, 9.613], [5.512, 7.273, 1.227], [4.265, 7.278, 3.57], [2.433, 0.758, 3.776], [1.206, 9.266, 9.051], [0.101, 9.707, 1.928], [3.315, 5.794, 1.675], [3.453, 3.304, 3.943], [2.102, 1.848, 8.887], [1.064, 4.467, 1.173], [4.973, 1.21, 2.248], [2.645, 2.093, 1.33], [8.345, 7.58, 2.012], [8.889, 4.505, 6.115], [5.519, 0.947, 6.172], [1.066, 6.576, 2.896], [8.64, 9.118, 6.676], [3.018, 7.603, 8.431], [6.67, 2.733, 7.879], [8.585, 0.717, 8.588], [4.618, 1.275, 9.515], [5.811, 5.25, 2.727], [9.726, 1.983, 4.074], [8.569, 8.25, 9.311], [6.525, 2.911, 0.748], [2.525, 7.848, 5.175], [3.66, 5.484, 5.608], [3.264, 0.079, 7.048], [3.274, 3.221, 6.662], [7.185, 0.316, 1.343], [7.825, 1.977, 5.766], [7.468, 6.63, 7.208], [0.235, 6.919, 7.47], [1.01, 1.507, 6.439], [8.588, 5.103, 2.615], [5.325, 6.082, 8.519], [3.117, 8.892, 0.928], [9.079, 5.463, 9.674], [4.081, 3.625, 9.455], [1.261, 4.502, 8.508], [0.464, 9.369, 4.883]], "Si": [[8.873, 8.784, 5.083], [4.046, 3.85, 5.332], [8.204, 1.434, 4.204], [7.963, 9.278, 8.193], [6.023, 7.194, 7.564], [4.716, 6.349, 2.309], [3.293, 2.229, 9.899], [6.496, 1.776, 1.937], [3.94, 7.078, 5.183], [0.276, 4.329, 9.766], [1.694, 5.913, 1.529], [6.276, 2.327, 6.33], [2.25, 8.2, 9.733]], "Y": [[3.295, 5.327, 8.093], [7.306, 5.814, 1.048], [1.931, 8.725, 3.057], [5.299, 9.31, 0.441], [0.228, 0.873, 0.1], [7.413, 4.37, 4.281], [9.235, 2.756, 7.354], [1.476, 8.703, 6.883]]}}, "run_times": ["a learned potential's quench at 7 K/ps in LAMMPS, 4 melts to a run, 4 runs (400 to 402 atoms): 3,438 to 3,608 s each on 4 vCPUs (AMD EPYC).", "a learned potential's quench of 6 small cells in LAMMPS (78 atoms): 259 s on 4 vCPUs (AMD EPYC).", "r²SCAN relaxation, 6 runs (78 to 80 atoms): 20 to 69 s each on 16 vCPUs (AMD EPYC, Intel Xeon).", "r²SCAN single point, 6 runs (78 to 80 atoms): 6 to 15 s each on 16 vCPUs (AMD EPYC, Intel Xeon).", "HSE06 single point, 6 runs (78 to 80 atoms): 12 to 22 s each on 16 vCPUs (AMD EPYC, Intel Xeon)."]}